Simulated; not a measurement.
{"formula": "RaMgBiH", "space_group": "P3m1", "property": "band gap", "method": {"name": "HSE06, without phonons or spin–orbit coupling, but for the values that name the coupling", "program": "dft", "known_error": "In our tests on 56 compounds of Tl, Pb or Bi, HSE06 without spin–orbit coupling missed the measured gap by 0.5 eV on average, and was usually too wide."}, "notes": ["The change that spin–orbit coupling makes to the gap is from HSE06 made self-consistent with it.", "In our tests on 16 gaps under 4 eV, HSE06 with the coupling was 0.2 eV narrower than measured on average, and it can be 1 eV narrower in an ionic crystal.", "The remaining notes are on the crystal's structure and ground state.", "Nearly all the compounds of Ra from which the hull is built are copies of like elements' compounds, so a missing competing phase is likelier than usual."], "structure": {"cell": {"a": 4.869, "c": 5.452}, "sites": [["Ra", "1a", 0, 0, 0], ["Mg", "1b", "1/3", "2/3", 0.4378], ["Bi", "1c", "2/3", "1/3", 0.5436], ["H", "1b", "1/3", "2/3", 0.0905]], "relaxed_in": "r²SCAN+rVV10", "starting_structure": "a guess, made by putting other elements into another crystal's structure, with its cell estimated from like compounds, by learned potentials and a fit to DFT's volumes"}, "values": {"band_gap_eV": 2.0, "gap_type": "indirect", "valence_top_at": "A", "conduction_bottom_at": "Γ", "least_direct_gap_eV": 2.17, "least_direct_gap_at": "Γ", "band_gap_with_spin_orbit_eV": 1.43, "least_direct_gap_with_spin_orbit_eV": 1.68}, "ground_state": {"method": "r²SCAN+rVV10", "program": "dft", "energy_above_hull_meV_per_atom": 0, "band_gap_eV": 1.89, "band_gap_with_spin_orbit_eV": 1.37, "magnetic_order": "none"}, "run_times": {"this_property": ["HSE06 single point with band energies, 2 runs (4 atoms): 11 s (36 k-points, bands at 1 k-point) and 16 s (5×5×5 k-mesh, bands at 5 k-points) on 16 vCPUs (Intel Xeon).", "HSE06+SOC single point with band energies (4 atoms, 36 k-points, bands at 1 k-point): 2.5 min on 16 vCPUs (Intel Xeon).", "Together these used 46 vCPU-minutes."]}}